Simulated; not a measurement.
{"formula": "K3InSi2O7", "space_group": "P6_3/mmc", "property": "effective masses", "method": {"name": "r²SCAN without spin–orbit coupling or phonons, as the bare bands' conductivity masses, averaged over each edge's carriers at 300 K", "program": "The DFT code and BoltzTraP2 26.3.1", "known_error": "In our tests against HSE06 with spin–orbit coupling, r²SCAN's mean masses were 8% off for the electrons of 12 semiconductors and 13% off for the holes of nine, which were mostly too light."}, "notes": ["A carrier's mass is the harmonic mean over directions.", "The distance to the next band is the least at one k-point, among the states within 0.1 eV of the edge.", "Values are capped at 50 mₑ. A heavier mass is only rough, and the interpolation's noise can make it far too light.", "The remaining notes are on the crystal's structure and ground state.", "The gap in r²SCAN is typically 20 to 30% too narrow, by our tests."], "values": {"electron_mass_mₑ": 0.47, "electron_masses_by_direction_mₑ": {"in the ab plane": 0.49, "along c": 0.43}, "electron_density_of_states_mass_mₑ": 0.46, "effective_density_of_conduction_states_at_300_K_per_cm3": 7.9e+18, "conduction_bottom_at": "Γ", "distance_to_the_next_conduction_band_eV": 0.76, "hole_mass_mₑ": 2.0, "hole_masses_by_direction_mₑ": {"in the ab plane": 1.4, "along c": "over 50"}, "hole_density_of_states_mass_mₑ": 3.6, "effective_density_of_valence_states_at_300_K_per_cm3": 1.7e+20, "valence_top_at": "Γ", "distance_to_the_next_valence_band_eV": 0.0}, "structure": {"cell": {"a": 5.647, "c": 13.838}, "sites": [["K", "2b", 0, 0, 0.25], ["K", "4f", "1/3", "2/3", 0.5904], ["In", "2a", 0, 0, 0], ["Si", "4f", "1/3", "2/3", 0.1304], ["O", "2c", "1/3", "2/3", 0.25], ["O", "12k", 0.1756, 0.3512, 0.095]], "relaxed_in": "r²SCAN", "starting_structure": "a guess, made by putting other elements into another crystal's structure, and relaxing or resizing it with learned potentials"}, "ground_state": {"method": "r²SCAN", "program": "dft", "energy_above_hull_meV_per_atom": 0, "magnetic_order": "none"}, "notes_on_the_results": {"notes": ["Holes, whose edge lies at Γ: 1.36 mₑ in the ab plane and over 120 along c, with a harmonic mean of 2.02. Their density-of-states mass, with all bands and valleys, is 3.60 mₑ. At the edge's own wavevector, the next band lies 0.01 eV lower. Among the states within 0.1 eV of the edge, that vertical distance falls to zero."]}, "run_times": {"this_property": ["r²SCAN single point with band energies, 6 runs (26 atoms, 32 k-points): from 8 s (bands at 20 k-points) to 38 s (bands at 320 k-points) on 16 vCPUs (Intel Xeon), summing to 2.1 min.", "BoltzTraP2, band interpolation and Boltzmann transport (26 atoms, 10 bands, 197 irreducible k-points): 8 s on 4 vCPUs (AMD EPYC).", "Together these used 34 vCPU-minutes."]}}